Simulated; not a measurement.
{"subject": "Segregation of Re to the Σ5 (310)[001] symmetric tilt boundary of Cu (fcc)", "series": ["Guests at the Σ5 (310)[001] symmetric tilt boundary of Cu (fcc), in which the guest changes", "Re at the grain boundaries of Cu (fcc), in which the boundary changes", "Re at the Σ5 (310)[001] symmetric tilt boundary of fcc metals, in which the host changes"], "method": "Plane-wave PAW r²SCAN, at a cutoff of 450 eV, with no spin–orbit coupling, zero-point energy or entropy. The periodic cell has 160 sites and one guest for every 0.81 nm² of the boundary, 9.1 Å from its images. Its size is fixed, and its second boundary, whose atoms are held, is 11.6 Å away. The learned potential PET-MAD proposed forms at the boundary from 22 starts. r²SCAN relaxed 7 of those forms, mostly the likeliest to be lowest. The perfect crystal, in a cell of 108 sites, was searched likewise. The starts had the guest both on sites and in holes, and an atom that it replaces goes to the perfect crystal. A guest beside a vacancy wasn't tried, and a large one may lie lower there. Relaxations ran to 0.015 eV/Å, looser than the program's default, on 4 k-points with a Gaussian smearing of 0.25 eV. Each energy is a single point on 32 k-points, at a smearing of 0.15 eV, with a search for lower electronic states, extrapolated to no smearing. In those the program solves a few k-points and interpolates to the rest, which isn't its default, and the search's trials take a coarser mesh. The other cells' meshes are about as dense. The other methods are such single points on r²SCAN's lowest structures, scaled to their own volume of Cu: PBEsol (360 eV, lengths × 0.9964) and RPBE (360 eV, lengths × 1.0269). Neighbours are an element's atoms up to 1.25 times as far as its nearest. A segregation energy is a form's energy less that of the guest's lowest form in the perfect crystal, so a negative one means that the boundary binds it. Whether the guest would dissolve or precipitate isn't tested.", "known_errors": "In our tests on 14 cases in metals, twice the area moved the lowest segregation energy by 0.04 eV on average (6% of the mean size, and at most 0.20 eV), and the change in the work of separation by 0.05 eV on average (5% of the mean size, and at most 0.39 eV). Harder searches on other potentials found a form over 0.05 eV lower, in the bulk or at the boundary, in none of 40 random cases, and on the faces in 1 of 40.", "lab_check": "This sort missed its lab check, of segregation energies in metals. Differences between guests' enthalpies in one metal were off by 0.43 eV, or 139% of their measured size. The median of three of our higher-energy boundaries stood for a polycrystal. Ours is the lowest site's energy at 0 K, while a measurement is made hot, and averages over many sites.", "clean_boundary": {"method": "r²SCAN", "crystal": "fcc", "sigma": 5, "disorientation_deg": 36.87, "energy_J_m2": 0.972, "excess_volume_A": 0.33, "work_of_separation_J_m2": 2.82, "roomiest_hole_radius_A": 2.03, "roomiest_hole_radius_in_the_bulk_A": 1.79, "repeat_in_coincidence_cells": 1, "found_by": "A search of 1,189 trials on interatomic potentials, ranked by the learned PET-MAD, varied the grains' slide, the boundary's number of atoms and its repeat, at the crystal's composition. r²SCAN relaxed the lowest candidates, and this is the lowest of those that ended soundly, or the simplest that ties with it."}, "in_the_perfect_crystal": [{"form": "in place of Cu", "r²SCAN": {"site_without_the_guest": {"neighbours": "12 Cu at a mean 2.53 Å", "Voronoi_volume_A3": 11.4}, "guest_to_neighbours_A": {"Cu": [2.56, 2.56, 2.56, 2.56, 2.56, 2.56, 2.56, 2.56, 2.56, 2.56, 2.56, 2.56]}, "guest_Voronoi_volume_A3": 11.8, "largest_move_of_the_host_A": 0.03, "guest_Bader_charge_e": 0.0, "guest_Hirshfeld_moment_muB": 0.0}, "PBEsol": {"guest_Hirshfeld_moment_muB": 0.0}, "RPBE": {"guest_Hirshfeld_moment_muB": 0.0}}], "at_the_boundary": [{"form": "in place of Cu, on the plane (the roomiest site)", "such_places_per_nm2": 4.95, "r²SCAN": {"site_without_the_guest": {"neighbours": "14 Cu at a mean 2.75 Å", "Voronoi_volume_A3": 14.1}, "guest_to_neighbours_A": {"Cu": [2.61, 2.62, 2.66, 2.66, 2.66, 2.66, 2.8, 2.8, 2.8, 2.81, 2.81, 2.82, 2.86, 2.87]}, "guest_Voronoi_volume_A3": 14.2, "largest_move_of_the_host_A": 0.05, "guest_Bader_charge_e": 0.11, "guest_Hirshfeld_moment_muB": 0.65, "segregation_energy_eV": -0.39}, "PBEsol": {"guest_Hirshfeld_moment_muB": 0.0}, "RPBE": {"guest_Hirshfeld_moment_muB": 0.0}}, {"form": "in place of Cu, 2.1 Å from the plane", "such_places_per_nm2": 9.89, "r²SCAN": {"site_without_the_guest": {"neighbours": "12 Cu at a mean 2.56 Å", "Voronoi_volume_A3": 11.8}, "guest_to_neighbours_A": {"Cu": [2.47, 2.49, 2.55, 2.55, 2.56, 2.56, 2.58, 2.58, 2.61, 2.61, 2.71, 2.72]}, "guest_Voronoi_volume_A3": 12.2, "largest_move_of_the_host_A": 0.11, "guest_Bader_charge_e": 0.02, "guest_Hirshfeld_moment_muB": 0.0, "segregation_energy_eV": -0.24}}, {"form": "in place of Cu, 3.3 Å from the plane", "such_places_per_nm2": 9.89, "r²SCAN": {"site_without_the_guest": {"neighbours": "12 Cu at a mean 2.53 Å", "Voronoi_volume_A3": 11.4}, "guest_to_neighbours_A": {"Cu": [2.5, 2.55, 2.55, 2.56, 2.56, 2.57, 2.57, 2.57, 2.57, 2.58, 2.58, 2.58]}, "guest_Voronoi_volume_A3": 11.9, "largest_move_of_the_host_A": 0.09, "guest_Bader_charge_e": 0.03, "guest_Hirshfeld_moment_muB": 0.0, "segregation_energy_eV": -0.16}}, {"form": "in place of Cu, 2.7 Å from the plane", "such_places_per_nm2": 9.89, "r²SCAN": {"site_without_the_guest": {"neighbours": "12 Cu at a mean 2.55 Å", "Voronoi_volume_A3": 11.6}, "guest_to_neighbours_A": {"Cu": [2.49, 2.49, 2.54, 2.54, 2.55, 2.57, 2.58, 2.58, 2.59, 2.59, 2.59, 2.73]}, "guest_Voronoi_volume_A3": 12.0, "largest_move_of_the_host_A": 0.11, "guest_Bader_charge_e": 0.01, "guest_Hirshfeld_moment_muB": 0.0, "segregation_energy_eV": -0.12}}, {"form": "in place of Cu, 1.6 Å from the plane", "such_places_per_nm2": 9.89, "r²SCAN": {"site_without_the_guest": {"neighbours": "11 Cu at a mean 2.54 Å", "Voronoi_volume_A3": 12.2}, "guest_to_neighbours_A": {"Cu": [2.48, 2.48, 2.54, 2.55, 2.57, 2.57, 2.58, 2.59, 2.61, 2.62, 2.74, 2.99]}, "guest_Voronoi_volume_A3": 12.7, "largest_move_of_the_host_A": 0.11, "guest_Bader_charge_e": 0.06, "guest_Hirshfeld_moment_muB": 0.0, "segregation_energy_eV": -0.09}}, {"form": "on a site of Cu, whose atom it has pushed into a hole, 1.6 Å from the plane", "such_places_per_nm2": 9.89, "r²SCAN": {"site_without_the_guest": {"neighbours": "11 Cu at a mean 2.54 Å", "Voronoi_volume_A3": 12.2}, "guest_to_neighbours_A": {"Cu": [2.43, 2.51, 2.51, 2.51, 2.52, 2.53, 2.55, 2.56, 2.6, 2.67, 2.67, 2.79]}, "guest_Voronoi_volume_A3": 11.9, "largest_move_of_the_host_but_for_the_pushed_atom_A": 0.42, "guest_Bader_charge_e": 0.04, "guest_Hirshfeld_moment_muB": 0.0, "segregation_energy_eV": 0.32}}, {"form": "in place of Cu, on the plane (the tightest site)", "such_places_per_nm2": 4.95, "r²SCAN": {"site_without_the_guest": {"neighbours": "10 Cu at a mean 2.47 Å", "Voronoi_volume_A3": 11.4}, "guest_to_neighbours_A": {"Cu": [2.48, 2.48, 2.49, 2.49, 2.49, 2.49, 2.52, 2.53, 2.6, 2.6]}, "guest_Voronoi_volume_A3": 12.2, "largest_move_of_the_host_A": 0.07, "guest_Bader_charge_e": -0.03, "guest_Hirshfeld_moment_muB": 0.0, "segregation_energy_eV": 0.39}}], "lowest_form": {"segregation_energy_eV": {"r²SCAN": -0.39, "PBEsol": -0.4, "RPBE": -0.15}, "agreement": "The methods agree on the sign. In r²SCAN, PBEsol and RPBE the boundary binds the guest. They span 0.25 eV, or 62% of the largest."}, "cohesion": {"method": "The cell is parted at the weakest cut that was found for the clean boundary (others may be as weak) by 13 Å of vacuum, with a dipole correction, and relaxed. The change in the work of separation is the guest's energy on the faces less that in its lowest form at the boundary (Rice and Wang's measure), so a positive one strengthens it and a negative one embrittles it. This is ideal brittle parting, with no plasticity, and it matters only as far as the guest gathers there. r²SCAN relaxed 4 of the potential's forms on the faces.", "lab_check": "This sort passed its lab check, of the sign of a guest's effect on cohesion in metals. Most of those measurements are loose, and the size of the change is unchecked.", "with_the_guest_in_its_lowest_form_on_or_just_under_either_face": {"form": "in place of Cu, 2.0 Å beneath the outermost plane of a face", "r²SCAN": {"site_without_the_guest": {"neighbours": "12 Cu at a mean 2.52 Å", "Voronoi_volume_A3": 11.2}, "guest_to_neighbours_A": {"Cu": [2.44, 2.51, 2.51, 2.54, 2.56, 2.56, 2.58, 2.58, 2.58, 2.58, 2.59, 2.6]}, "guest_Voronoi_volume_A3": 11.7, "largest_move_of_the_host_A": 0.12, "guest_Bader_charge_e": 0.05, "guest_Hirshfeld_moment_muB": 0.0, "change_in_work_function_eV": -0.07, "segregation_energy_eV": -0.31}, "PBEsol": {"guest_Hirshfeld_moment_muB": 0.0}, "RPBE": {"guest_Hirshfeld_moment_muB": 0.0}, "change_in_work_of_separation_eV_per_guest": {"r²SCAN": 0.08, "PBEsol": 0.1, "RPBE": -0.12}, "at_this_coverage": {"r²SCAN": {"J_m2": 0.02, "percent_of_the_clean_work": 0.6}}, "agreement": "The methods disagree on the sign. In RPBE it lowers the work of separation of the boundary. In r²SCAN and PBEsol it raises the work of separation of the boundary. They span 0.22 eV, or 183% of the largest."}, "with_the_guest_left_where_that_cut_finds_it": {"form": "in place of Cu, 0.4 Å beneath the outermost plane of a face, though open to the vacuum", "r²SCAN": {"site_without_the_guest": {"neighbours": "8 Cu at a mean 2.49 Å"}, "guest_to_neighbours_A": {"Cu": [2.54, 2.54, 2.54, 2.55, 2.56, 2.57, 2.57, 2.59]}, "largest_move_of_the_host_A": 0.08, "guest_Bader_charge_e": 0.04, "guest_Hirshfeld_moment_muB": 2.31, "change_in_work_function_eV": 0.08, "segregation_energy_eV": 0.93}, "PBEsol": {"guest_Hirshfeld_moment_muB": 0.75}, "RPBE": {"guest_Hirshfeld_moment_muB": 2.12}, "change_in_work_of_separation_eV_per_guest": {"r²SCAN": 1.32, "PBEsol": 1.54, "RPBE": 1.26}, "at_this_coverage": {"r²SCAN": {"J_m2": 0.26, "percent_of_the_clean_work": 9.3}}, "agreement": "The methods agree on the sign. In r²SCAN, PBEsol and RPBE it raises the work of this parting, which isn't the easiest. They span 0.28 eV, or 18% of the largest."}}, "structure": {"about": "The lowest form at the boundary, relaxed in r²SCAN, in Å, from the guest outwards. The boundary is normal to z.", "cell": [[7.151, 5.654, 0.0], [-7.151, 5.654, 0.0], [0.0, 0.0, 23.268]], "atoms": "Re 0.00 0.00 0.00; Cu -1.82 -1.87 -0.01; Cu 1.82 -1.88 -0.01; Cu 1.79 1.60 -1.15; Cu 1.79 1.60 1.14; Cu -1.79 1.60 -1.15; Cu -1.79 1.60 1.14; Cu 0.00 -2.34 1.53; Cu 1.77 -0.64 2.07; Cu 0.00 -2.34 -1.54; Cu -1.78 -0.64 2.08; Cu 1.78 -0.64 -2.09; Cu -1.78 -0.64 -2.09; Cu 0.00 1.01 2.67; Cu 0.00 1.01 -2.68; Cu 3.55 0.00 -0.01; Cu -3.56 0.00 0.00; Cu 0.00 3.32 1.54; Cu 0.00 3.32 -1.55; Cu 0.00 -1.23 3.82; Cu -0.01 -1.23 -3.83; Cu 1.81 3.84 -0.01; Cu -1.81 3.83 -0.01; Cu 3.58 -2.35 1.58; Cu -3.58 -2.35 1.58; Cu 3.58 -2.35 -1.59; Cu -3.58 -2.35 -1.59; Cu 3.57 1.01 2.71; Cu -3.57 1.01 2.71; Cu 3.57 1.01 -2.72; Cu -3.57 1.01 -2.72; Cu 1.80 -4.09 1.14; Cu -1.81 -4.09 1.15; Cu -1.81 -4.09 -1.15; Cu 1.80 -4.09 -1.16; Cu 1.78 2.76 3.29; Cu -1.79 2.76 3.29; Cu 1.78 2.75 -3.30; Cu -1.79 2.75 -3.30; Cu 1.78 -2.90 3.28; Cu -1.79 -2.90 3.28; Cu 1.78 -2.90 -3.29; Cu -1.79 -2.90 -3.29; Cu 1.78 0.46 4.38; Cu -1.79 0.47 4.38; Cu 1.78 0.46 -4.39; Cu -1.78 0.47 -4.39; Cu 0.00 -4.64 2.70; Cu 0.00 -4.64 -2.71; Cu 3.56 -1.22 3.83; Cu -3.57 -1.22 3.83; Cu 3.57 -1.22 -3.84; Cu -3.57 -1.22 -3.84; Cu 0.00 2.16 4.96; Cu 0.00 2.16 -4.97; Cu 5.36 -0.65 2.11; Cu 5.36 -0.65 -2.12; Cu -5.37 -0.65 2.11; Cu -5.37 -0.65 -2.12; Cu 0.00 4.43 3.83; Cu 0.00 4.43 -3.84; Cu 0.00 -3.49 4.96; Cu 0.00 -3.49 -4.97; Cu 1.78 -1.79 5.53; Cu -1.79 -1.79 5.53; Cu -0.01 -0.10 6.09; Cu 1.78 -1.79 -5.54; Cu -1.79 -1.79 -5.54; Cu -0.01 -0.10 -6.10; Cu 3.57 2.17 4.97; Cu -3.58 2.17 4.97; Cu 3.57 2.17 -4.98; Cu -3.58 2.17 -4.98; Cu 5.36 0.47 4.39; Cu -5.37 0.47 4.39; Cu 5.36 0.47 -4.40; Cu -5.37 0.47 -4.40; Cu 1.78 3.87 5.54; Cu -1.79 3.86 5.54; Cu 1.78 3.86 -5.55; Cu -1.79 3.86 -5.55; Cu 3.57 -0.10 6.09; Cu -3.58 -0.10 6.09; Cu 3.57 -0.10 -6.10; Cu 1.78 1.60 6.65; Cu -3.58 -0.10 -6.10; Cu -1.79 1.60 6.65; Cu 1.78 1.60 -6.66; Cu -1.79 1.60 -6.66; Cu 7.15 0.00 -0.01; Cu -0.01 -2.36 7.24; Cu -0.01 -2.36 -7.25; Cu -0.01 3.30 7.24; Cu -0.01 3.29 -7.25; Cu 1.78 -4.06 6.66; Cu -1.79 -4.06 6.66; Cu 1.78 -4.06 -6.67; Cu -1.79 -4.06 -6.67; Cu 1.78 -0.67 7.80; Cu -1.79 -0.67 7.80; Cu 1.78 -0.67 -7.81; Cu -1.79 -0.67 -7.81; Cu 0.00 5.55 6.09; Cu -0.01 5.55 -6.10; Cu -0.01 1.01 8.33; Cu -0.01 1.01 -8.34; Cu 3.57 -2.36 7.24; Cu -3.58 -2.36 7.24; Cu 3.57 -2.36 -7.25; Cu -3.58 -2.36 -7.25; Cu 3.57 1.01 8.34; Cu -3.58 1.01 8.34; Cu 3.57 1.01 -8.35; Cu -3.58 1.01 -8.35; Cu 5.36 -0.67 7.80; Cu 5.36 -0.67 -7.81; Cu -5.37 -0.67 7.80; Cu -5.37 -0.67 -7.81; Cu 1.78 2.75 8.92; Cu -1.80 2.75 8.92; Cu -1.80 2.75 -8.93; Cu 1.78 2.75 -8.93; Cu -0.01 -4.65 8.34; Cu 1.78 -2.91 8.92; Cu -0.01 -4.65 -8.35; Cu -1.80 -2.91 8.92; Cu 1.78 -2.91 -8.93; Cu -1.79 -2.91 -8.93; Cu -0.01 -1.24 9.53; Cu -0.01 -1.24 -9.54; Cu 1.78 0.45 10.07; Cu -1.80 0.46 10.07; Cu 1.78 0.45 -10.07; Cu -1.80 0.46 -10.07; Cu 3.57 -1.25 9.53; Cu -3.58 -1.24 9.53; Cu 3.57 -1.25 -9.54; Cu -3.58 -1.24 -9.54; Cu -0.01 4.41 9.53; Cu -0.01 4.41 -9.54; Cu -0.01 2.18 10.48; Cu -0.01 2.18 -10.49; Cu -0.01 -3.47 10.48; Cu -0.01 -3.47 -10.49; Cu 3.57 2.18 10.48; Cu -3.58 2.18 10.48; Cu 3.57 2.18 -10.49; Cu -3.58 2.18 -10.49; Cu 5.36 0.45 10.07; Cu -5.37 0.45 10.07; Cu 5.36 0.45 -10.07; Cu -5.37 0.45 -10.07; Cu -0.01 -0.05 11.63; Cu 1.78 -1.89 11.63; Cu -1.80 -1.89 11.63; Cu 3.57 -0.05 11.63; Cu -3.58 -0.05 11.63; Cu 1.78 3.76 11.63; Cu -1.80 3.76 11.63; Cu -0.01 5.60 11.63"}, "run_times": ["relaxations with the learned potential PET-MAD, which propose the guest's sites, 3 runs (108 to 160 atoms): 104 to 235 s each on 16 vCPUs (AMD EPYC, Intel Xeon).", "r²SCAN relaxation, 6 runs (108 to 160 atoms): 95 to 789 s each on 8 vCPUs (AMD EPYC, Intel Xeon).", "r²SCAN single point, with a search for lower electronic states, in the DFT code, 2 runs (108 atoms): 354 to 816 s each on 16 vCPUs (AMD EPYC, Intel Xeon).", "PBEsol stresses of the perfect crystal, for its lattice, in the DFT code (1 atoms): 4 s on 16 vCPUs (AMD EPYC).", "PBEsol single point, with a search for lower electronic states, in the DFT code, 2 runs (108 atoms): 319 to 812 s each on 8 vCPUs (AMD EPYC, Intel Xeon).", "RPBE stresses of the perfect crystal, for its lattice, in the DFT code (1 atoms): 5 s on 16 vCPUs (AMD EPYC).", "RPBE single point, with a search for lower electronic states, in the DFT code, 2 runs (108 atoms): 466 to 928 s each on 8 vCPUs (AMD EPYC, Intel Xeon).", "r²SCAN relaxation, 8 runs (160 to 161 atoms): 147 to 648 s each on 16 vCPUs (AMD EPYC, Intel Xeon).", "r²SCAN single point, with a search for lower electronic states, in the DFT code, 2 runs (160 atoms): 67 to 87 s each on one H200.", "r²SCAN single point, with a search for lower electronic states, in the DFT code, 9 runs (160 to 161 atoms): 47 to 61 s each on one H100.", "PBEsol single point, with a search for lower electronic states, in the DFT code, 4 runs (160 atoms): 26 to 49 s each on one H100.", "RPBE single point, with a search for lower electronic states, in the DFT code, 3 runs (160 atoms): 39 to 82 s each on one H100.", "RPBE single point, with a search for lower electronic states, in the DFT code (160 atoms): 26 s on one H200.", "r²SCAN relaxation, 5 runs (160 atoms): 12 to 28 s each on one H100.", "PBEsol single point, with a search for lower electronic states, in the DFT code (160 atoms): 970 s on 16 vCPUs (AMD EPYC).", "RPBE single point, with a search for lower electronic states, in the DFT code (160 atoms): 917 s on 16 vCPUs (AMD EPYC)."]}